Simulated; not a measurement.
{"series": "Adsorption of the compounds MMe3 on Si(100)-(2×1), with one OH and one H on each dimer, and every OH on the same side of the row, beyond DFT", "what_changes": "the central atom M", "about": "These values are gathered from the members' own records, and the series may have further members that aren't given here. A pair of members is compared in the methods that have both. The methods disagree on it if two put it in opposite orders, each by more than any stated margin, and it's otherwise too close to tell if one is within that margin. Signs are counted likewise. A percentage is null where the mean size is within the margin. Agreement between methods doesn't show that they're right.", "quantities": [{"quantity": "adsorption energy, in eV", "methods_and_checks": ["Plane-wave PAW DFT, with one adsorbate in a periodic slab's cell. A learned potential proposed the poses, r²SCAN+rVV10 relaxed the best, and the other functionals took its lowest structure, which they relaxed again on metals and left as it was elsewhere, so another form may be lower in them. Each value is for the lowest structure found in which the adsorbate stays whole, counted from the clean slab and the free adsorbate, and is negative for binding. A member that reacted in every start, or in effect in its lowest structure, is missing. Reactions weren't searched for and no barrier was calculated, so a member with no remark on a lower product may be only metastable too. Members can also differ in their cell, as each one's coverage shows, and unlike surfaces in their slab's thickness and in how fully they're ended. The methods beyond DFT are single points on r²SCAN+rVV10's structures. The RPA takes the whole slab and PBEsol's orbitals, and rSE adds renormalised single excitations. A CCSD(T)-corrected value is RPA+rSE's on the slab, or failing that r²SCAN+rVV10's, plus CCSD(T)'s difference from it on a capped cluster."], "members": [{"member": "AlMe3", "note": "0.8 per nm²; Al bonded to the surface's O at 1.95 Å; counted from a metastable form of the clean slab; counted from the monomer, though its vapour can be largely dimers; the search also met a lower product of a reaction, at -1.91 eV in r²SCAN+rVV10; in r²SCAN+rVV10 its class is unchecked against measurements; in CCSD(T) its class is unchecked against measurements", "CCSD(T)-corrected": -1.25, "RPA+rSE": -1.28, "RPA": -1.09, "r²SCAN+rVV10": -1.3, "rev-vdW-DF2": -1.15, "RPBE-D3": -1.03, "HSE06-D3": -1.31, "ωB97M-V": -1.34}, {"member": "GaMe3", "note": "0.8 per nm²; Ga bonded to the surface's O at 2.15 Å; counted from a metastable form of the clean slab; in r²SCAN+rVV10 its class is unchecked against measurements; in CCSD(T) its class is unchecked against measurements", "CCSD(T)-corrected": -0.87, "RPA+rSE": -0.91, "RPA": -0.72, "r²SCAN+rVV10": -0.9, "rev-vdW-DF2": -0.75, "RPBE-D3": -0.66, "HSE06-D3": -0.89, "ωB97M-V": -0.93}, {"member": "InMe3", "note": "0.8 per nm²; In bonded to the surface's O at 2.36 Å; counted from a metastable form of the clean slab; in r²SCAN+rVV10 its class is unchecked against measurements; in CCSD(T) its class is unchecked against measurements", "CCSD(T)-corrected": -0.86, "RPA+rSE": -0.9, "RPA": -0.72, "r²SCAN+rVV10": -0.91, "rev-vdW-DF2": -0.76, "RPBE-D3": -0.67, "HSE06-D3": -0.92, "ωB97M-V": -0.95}], "agreement": {"margin": 0.05, "all methods": {"on_each_member's_sign": {"agree": 3, "disagree": 0}, "on_each_pair's_order": {"agree": 2, "disagree": 0, "too_close_to_tell": 1}}, "RPA+rSE against CCSD(T)-corrected": {"on_each_member's_sign": {"agree": 3, "disagree": 0}, "on_each_pair's_order": {"agree": 2, "disagree": 0, "too_close_to_tell": 1}, "mean_difference": -0.0367, "mean_absolute_difference_as_percent_of_the_mean_size": 3.7, "mean_absolute_difference_in_changes_between_members_as_percent_of_their_mean_size": 2.6}, "RPA against CCSD(T)-corrected": {"on_each_member's_sign": {"agree": 3, "disagree": 0}, "on_each_pair's_order": {"agree": 2, "disagree": 0, "too_close_to_tell": 1}, "mean_difference": 0.15, "mean_absolute_difference_as_percent_of_the_mean_size": 15.1, "mean_absolute_difference_in_changes_between_members_as_percent_of_their_mean_size": 5.1}, "r²SCAN+rVV10 against CCSD(T)-corrected": {"on_each_member's_sign": {"agree": 3, "disagree": 0}, "on_each_pair's_order": {"agree": 2, "disagree": 0, "too_close_to_tell": 1}, "mean_difference": -0.0433, "mean_absolute_difference_as_percent_of_the_mean_size": 4.4, "mean_absolute_difference_in_changes_between_members_as_percent_of_their_mean_size": 5.1}, "rev-vdW-DF2 against CCSD(T)-corrected": {"on_each_member's_sign": {"agree": 3, "disagree": 0}, "on_each_pair's_order": {"agree": 2, "disagree": 0, "too_close_to_tell": 1}, "mean_difference": 0.107, "mean_absolute_difference_as_percent_of_the_mean_size": 10.7, "mean_absolute_difference_in_changes_between_members_as_percent_of_their_mean_size": 5.1}, "RPBE-D3 against CCSD(T)-corrected": {"on_each_member's_sign": {"agree": 3, "disagree": 0}, "on_each_pair's_order": {"agree": 2, "disagree": 0, "too_close_to_tell": 1}, "mean_difference": 0.207, "mean_absolute_difference_as_percent_of_the_mean_size": 20.8, "mean_absolute_difference_in_changes_between_members_as_percent_of_their_mean_size": 7.7}, "HSE06-D3 against CCSD(T)-corrected": {"on_each_member's_sign": {"agree": 3, "disagree": 0}, "on_each_pair's_order": {"agree": 2, "disagree": 0, "too_close_to_tell": 1}, "mean_difference": -0.0467, "mean_absolute_difference_as_percent_of_the_mean_size": 4.7, "mean_absolute_difference_in_changes_between_members_as_percent_of_their_mean_size": 10.3}, "ωB97M-V against CCSD(T)-corrected": {"on_each_member's_sign": {"agree": 3, "disagree": 0}, "on_each_pair's_order": {"agree": 2, "disagree": 0, "too_close_to_tell": 1}, "mean_difference": -0.08, "mean_absolute_difference_as_percent_of_the_mean_size": 8.1, "mean_absolute_difference_in_changes_between_members_as_percent_of_their_mean_size": 7.7}}}]}